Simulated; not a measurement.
{"material": "R-3c PrAlO₃(01-12) on R-3m Bi₂Te₃(0001)", "family": "junctions of semiconductors and insulators", "design": {"substrate": "Bi2Te3", "film": "PrAlO3", "fit": 1}, "method": "One abrupt interface between two stoichiometric slabs in vacuum, at 0 K, with the film strained to the substrate. Indices are on the axes of each space group's standard setting. Each crystal was relaxed beforehand in r²SCAN+rVV10 in VASP. The learned potential PET-MAD ranked its faces and endings, and with D3 chose the arrangement, and but for magnetic metals and some other magnets set the film's thinning and inner displacements and each slab's far face, which DFT holds as they are. r²SCAN+rVV10 in our DFT code (PAW, 480 eV, dipole correction) relaxed up to 6 Å on each side of the interface, and the same atoms of each slab alone, for up to three pairs of endings. The values are those of the pair with the highest work of separation less the cost of its two cuts, which is the potential's less what the bare slabs gain in DFT. Band edges are those of the unstrained bulk crystals in HSE06, plus any spin–orbit shift, lined up by the atoms' potentials in each slab's middle, and followed to the interface along any field there. The spin–orbit shifts of Bi₂Te₃ are HSE06's own, on that build. They're how far the whole zone's edges move, against the mean potential, when the coupling is turned on. The spin–orbit shifts of PrAlO₃ are from r²SCAN in VASP.", "check_against_measurements": {"summary": "The valence offsets were compared with published measurements on 103 pairs, whatever face was measured, and the conduction offsets on 40, many of them derived from measured gaps. They were 0.91 and 0.93 eV off (root mean square). Half of the valence offsets were within 0.38 eV, but 19 missed by over 1 eV, and the worst by 3.9 eV. Sorted afterwards, those with a face that is said to be made neutral by a partly filled plane, or with a warning of a field, did no better than predicting no change, and those with a gap of over 6 eV were about 1.2 eV off. The work and the dipole are unchecked. About a fifth of the library was added after this comparison: most of its magnets, ordered alloys and semimetals, every crystal of over 24 atoms, and those with Pr, Nd or a noble gas.", "properties": {"valence offset": {"bar": "missed, with a mean error in a change of 0.92 eV, against a bar of 0.35 and 1.76 for predicting no change", "least_change_taken_as_resolved": "0.95 eV"}, "conduction offset": {"bar": "missed, with a mean error in a change of 0.70 eV, against a bar of 0.35 and 1.42 for predicting no change", "least_change_taken_as_resolved": "0.95 eV"}}}, "known_limit": "Our DFT code often warns that a k-mesh, which is shifted off Γ, lacks the crystal's symmetry. For 107 bulk crystals with that warning, the HSE06 gaps were within 0.1 eV of VASP's. Its effect on the slabs is untested.", "warnings": ["The 4f electrons of Pr are held in the core, as for a trivalent atom, by pslibrary's PAW files with an added f projector that was set by agreement with VASP.", "In real PrAlO₃, 4f levels can lie inside this gap, which may then be narrower by over 1 eV, with a higher valence edge, and neither code has them.", "Nothing tests how far the two crystals would react in time, or whether this interface could be grown. Other faces, endings or oxygen contents can give very different values."], "caution": "Some of these results are doubtful; see the notes after them.", "substrate": {"formula": "Bi2Te3", "space_group": "R-3m", "lattice_lengths_A": [4.393, 4.393, 31.582], "face": "(0001)", "cells_in_the_ending": 1, "outer_planes_before_relaxing": "Te, Bi at 1.7 Å", "on_the_relaxed_bare_face": "each element's outermost atom lies at a depth of 0.0 Å for Te and 1.7 Å for Bi", "hse06_gap_eV": 0.08, "r2scan_rvv10_gap_without_spin_orbit_coupling_eV": 0.72, "spin_orbit_coupling_included": true, "bare_ionisation_energy_eV": 5.29, "bare_electron_affinity_eV": 5.21}, "film": {"formula": "PrAlO3", "space_group": "R-3c", "lattice_lengths_A": [5.335, 5.335, 12.949], "face": "(01-12)", "cells_in_the_ending": 1, "outer_planes_before_relaxing": "PrO, Al₂O₂ at 1.8 Å, O₂ at 2.0 Å (the cut goes through a plane of Pr₂O₂, and leaves it partly filled, with PrO)", "on_the_relaxed_bare_face": "each element's outermost atom lies at a depth of 0.0 Å for O, 0.3 Å for Pr and 1.8 Å for Al", "note": "The lattice lengths are the unstrained crystal's, and the bare levels the strained film's.", "hse06_gap_eV": 5.44, "r2scan_rvv10_gap_without_spin_orbit_coupling_eV": 4.48, "spin_orbit_coupling_included": true, "bare_ionisation_energy_eV": 5.53, "bare_electron_affinity_eV": 0.09}, "fit": "3 cells of PrAlO₃(01-12) on 5 of Bi₂Te₃(0001), with [2-201] along [10-10], in 83.6 Å² and 225 atoms; the film is strained by +1.2% and −2.7% in the plane and +0.6% along its normal", "values": {"valence_offset_eV": null, "conduction_offset_eV": null, "work_of_separation_J_per_m2": null, "shortest_distance_across_A": 2.04, "interface_dipole_eV": null, "alignment": null}, "standard_errors": {}, "definitions": {"valence_offset_eV": "The film's valence edge less the substrate's.", "conduction_offset_eV": "The film's conduction edge less the substrate's.", "work_of_separation_J_per_m2": "The energy to part the interface into two relaxed slabs, with the film still strained.", "shortest_distance_across_A": "The shortest distance between an atom of the substrate and one of the film.", "interface_dipole_eV": "How far joining raises the film's levels against the substrate's, from where a common vacuum level puts them."}, "search": ["Bi₂Te₃ ends, before relaxing and in one cell of its face, in Te, Bi at 1.7 Å", "PrAlO₃ ends, before relaxing and in one cell of its face, in PrO, Al₂O₂ at 1.8 Å, O₂ at 2.0 Å (the cut goes through a plane of Pr₂O₂, and leaves it partly filled, with PrO)", "the potential has no spin, and was given La in place of Pr"], "other_endings": [], "bonding": "shortest distance across 2.04 Å (O–Te, the film's atom first); contacts within 1.17 times their covalent radii and 0.7 Å of both atoms' shortest: O–Te 1.2 per nm² at 2.04 Å, Pr–Te 6.0 per nm² at 3.27–3.96 Å", "structure": {"cell_A": [[0.0, 7.609, 0.0], [-10.983, -3.805, 0.0], [0.0, 0.0, 64.0]], "symbols": "Te Bi Te Bi Te Te Bi Te Bi Te Te Bi Te Bi Te Te Bi Te Bi Te Te Bi Te Bi Te Te Bi Te Bi Te Te Bi Te Bi Te Te Bi Te Bi Te Te Bi Te Bi Te Te Bi Te Bi Te Te Bi Te Bi Te Te Bi Te Bi Te Te Bi Te Bi Te Te Bi Te Bi Te Te Bi Te Bi Te Pr O O O Al Al O O Pr Pr O O O O Al Al O O Pr Pr O O O O Al Al O O Pr Pr O O O O Al Al O O Pr Pr O O O O Al Al O O Pr O Pr O O O Al Al O O Pr Pr O O O O Al Al O O Pr Pr O O O O Al Al O O Pr Pr O O O O Al Al O O Pr Pr O O O O Al Al O O Pr O Pr O O O Al Al O O Pr Pr O O O O Al Al O O Pr Pr O O O O Al Al O O Pr Pr O O O O Al Al O O Pr Pr O O O O Al Al O O Pr O", "substrate_atoms": 75, "positions_from_the_learned_potential_A": [[-8.78, 0.0, 6.91], [-6.58, 1.27, 8.62], [-8.78, 2.54, 10.68], [-8.79, 0.0, 12.72], [-6.59, 1.27, 14.43], [-8.79, 2.54, 17.45], [-6.59, 3.8, 19.17], [-6.59, 1.27, 21.2], [-8.79, 2.54, 23.24], [-6.59, 3.8, 24.96], [-6.59, 1.27, 27.97], [-8.79, 2.54, 29.69], [-8.87, 0.01, 31.75], [-6.6, 1.23, 33.75], [-8.75, 2.6, 35.36], [-4.39, 0.0, 6.91], [-2.19, 1.27, 8.62], [-4.39, 2.54, 10.68], [-4.39, 0.0, 12.72], [-2.2, 1.27, 14.43], [-4.39, 2.54, 17.45], [-2.2, 3.8, 19.17], [-2.2, 1.27, 21.2], [-4.39, 2.54, 23.24], [-2.2, 3.8, 24.96], [-2.2, 1.27, 27.97], [-4.39, 2.54, 29.69], [-4.32, 0.02, 31.75], [-2.22, 1.29, 33.74], [-4.51, 2.53, 35.41], [-6.58, 3.81, 6.91], [-4.39, 5.08, 8.62], [-6.59, -1.26, 10.68], [-6.59, 3.8, 12.72], [-4.39, 5.07, 14.43], [-6.59, -1.27, 17.45], [-4.39, -0.0, 19.17], [-4.39, 5.07, 21.2], [-6.59, -1.27, 23.24], [-4.39, -0.0, 24.96], [-4.39, 5.07, 27.97], [-6.59, -1.27, 29.69], [-6.62, 3.74, 31.77], [-4.61, 5.14, 33.8], [-6.6, -1.22, 35.86], [-10.98, -3.8, 6.91], [-8.78, -2.53, 8.62], [-10.98, -1.26, 10.68], [-10.98, -3.8, 12.72], [-8.79, -2.54, 14.43], [-10.98, -1.27, 17.45], [-8.79, -0.0, 19.17], [-8.79, -2.54, 21.2], [-10.98, -1.27, 23.24], [-8.79, -0.0, 24.96], [-8.79, -2.54, 27.97], [-0.0, 2.54, 29.69], [-10.97, -3.79, 31.83], [-8.66, -2.39, 33.83], [-10.91, -1.21, 35.54], [-2.19, 3.81, 6.91], [-10.98, 1.27, 8.62], [-2.19, 6.34, 10.68], [-2.2, 3.8, 12.72], [-0.0, 5.07, 14.43], [-2.2, 6.34, 17.45], [-0.0, 7.61, 19.17], [-0.0, 5.07, 21.2], [-2.2, 6.34, 23.24], [-0.0, 7.61, 24.96], [-10.98, 1.27, 27.97], [-2.2, 6.34, 29.69], [-2.16, 3.77, 31.75], [-0.08, 5.14, 33.77], [-2.33, 6.32, 35.55], [-5.01, 4.95, 56.82], [-6.47, -1.14, 57.09], [-1.27, 6.8, 55.35], [-3.09, 4.86, 55.26], [-6.74, -0.85, 55.29], [-3.01, -0.94, 54.95], [-4.83, -0.97, 55.03], [-3.01, 0.95, 55.02], [-4.84, 0.96, 53.31], [-4.87, 4.81, 53.2], [-2.89, 6.57, 53.17], [-3.18, 3.02, 53.28], [-4.88, -0.83, 51.48], [-2.97, 0.99, 51.46], [-3.04, -0.91, 51.32], [-6.7, -0.91, 51.32], [-1.21, 6.61, 51.17], [-3.11, 4.8, 51.16], [-4.88, 4.77, 49.42], [-4.88, 0.99, 49.44], [-6.58, -1.09, 49.43], [-3.19, -0.75, 49.43], [-1.24, 6.77, 47.69], [-2.99, 4.77, 47.7], [-6.73, -0.93, 47.54], [-3.06, -0.93, 47.54], [-4.89, -1.03, 47.38], [-3.14, 0.97, 47.37], [-4.9, 0.94, 45.64], [-4.91, 4.78, 45.65], [-2.94, 6.49, 45.64], [-3.21, 3.03, 45.64], [-4.92, -0.86, 43.91], [-3.01, 0.94, 43.92], [-3.09, -0.96, 43.77], [-6.74, -0.95, 43.73], [-1.26, 6.57, 43.6], [-3.16, 4.75, 43.62], [-4.93, 4.73, 41.84], [-4.96, 0.97, 41.74], [-6.61, -1.07, 41.79], [-3.27, -0.84, 41.91], [-1.31, 6.71, 40.09], [-3.1, 4.79, 40.09], [-3.03, 2.77, 39.84], [-3.13, -0.93, 40.12], [-4.87, -1.05, 39.66], [-3.04, 0.88, 39.87], [-1.15, 0.81, 38.21], [-10.6, 3.01, 38.06], [-1.35, 1.14, 56.82], [-2.81, 2.67, 57.09], [-8.59, -0.81, 55.35], [-10.42, -2.75, 55.26], [-3.07, 2.96, 55.29], [-10.33, -0.94, 54.95], [-1.17, 2.84, 55.03], [-10.34, 0.95, 55.02], [-1.18, 4.77, 53.31], [-1.21, 1.01, 53.2], [-10.22, -1.04, 53.17], [-10.5, 3.02, 53.28], [-1.22, 2.98, 51.48], [-10.3, 0.99, 51.46], [-10.36, -0.91, 51.32], [-3.04, 2.89, 51.32], [-8.53, -1.0, 51.17], [-10.44, -2.81, 51.16], [-1.22, 0.97, 49.42], [-1.22, 4.8, 49.44], [-2.92, 2.71, 49.43], [-10.51, -0.75, 49.43], [-8.56, -0.84, 47.69], [-10.31, -2.84, 47.7], [-3.06, 2.87, 47.54], [-10.39, -0.93, 47.54], [-1.23, 2.78, 47.38], [-10.46, 0.97, 47.37], [-1.24, 4.75, 45.64], [-1.25, 0.97, 45.65], [-10.26, -1.11, 45.64], [-10.53, 3.03, 45.64], [-1.26, 2.94, 43.91], [-10.34, 0.94, 43.92], [-10.4, -0.96, 43.77], [-3.09, 2.86, 43.73], [-8.56, -1.04, 43.61], [-10.47, -2.86, 43.63], [-1.27, 0.93, 41.87], [-1.28, 4.77, 41.77], [-2.96, 2.73, 41.81], [-10.53, -0.83, 41.93], [-8.62, -0.9, 40.03], [-10.42, -2.83, 40.11], [-10.42, 2.85, 39.88], [-10.43, -0.96, 40.15], [-1.19, 2.72, 39.81], [-10.39, 0.89, 39.9], [-8.71, 1.0, 38.25], [-7.1, -0.65, 37.91], [-8.67, 1.14, 56.82], [-10.13, 2.67, 57.09], [-4.93, 2.99, 55.35], [-6.75, 1.05, 55.26], [-10.4, 2.96, 55.29], [-6.67, 2.87, 54.95], [-8.49, 2.84, 55.03], [-6.68, 4.75, 55.02], [-8.5, -2.84, 53.31], [-8.53, 1.01, 53.2], [-6.55, 2.76, 53.17], [-6.84, -0.79, 53.28], [-8.54, 2.98, 51.48], [-6.64, 4.79, 51.46], [-6.7, 2.89, 51.32], [-10.36, 2.89, 51.32], [-4.87, 2.8, 51.17], [-6.77, 1.0, 51.16], [-8.54, 0.97, 49.42], [-8.55, -2.81, 49.44], [-10.24, 2.71, 49.43], [-6.85, 3.05, 49.43], [-4.9, 2.96, 47.69], [-6.65, 0.96, 47.7], [-10.39, 2.87, 47.54], [-6.73, 2.87, 47.54], [-8.55, 2.78, 47.38], [-6.8, 4.78, 47.37], [-8.57, -2.86, 45.64], [-8.57, 0.97, 45.65], [-6.6, 2.69, 45.64], [-6.87, -0.78, 45.64], [-8.58, 2.94, 43.91], [-6.68, 4.74, 43.92], [-6.74, 2.85, 43.76], [-10.41, 2.86, 43.74], [-4.91, 2.76, 43.6], [-6.82, 0.95, 43.61], [-8.58, 0.93, 41.85], [-8.59, -2.83, 41.77], [-10.28, 2.74, 41.83], [-6.88, 2.99, 41.89], [-4.94, 2.89, 40.04], [-6.79, 0.99, 40.03], [-6.74, -0.99, 39.72], [-6.77, 2.88, 40.1], [-8.55, 2.77, 39.81], [-6.7, 4.7, 39.75], [-4.67, 4.56, 38.18], [-3.17, 3.01, 38.05]], "relaxed_positions_A": [[-8.78, 0.0, 6.91], [-6.58, 1.27, 8.62], [-8.78, 2.54, 10.68], [-8.79, 0.0, 12.72], [-6.59, 1.27, 14.43], [-8.79, 2.54, 17.45], [-6.59, 3.8, 19.17], [-6.59, 1.27, 21.2], [-8.79, 2.54, 23.24], [-6.59, 3.8, 24.96], [-6.59, 1.27, 27.97], [-8.79, 2.54, 29.69], [-8.85, -0.0, 31.71], [-6.53, 1.19, 33.78], [-8.71, 2.59, 35.3], [-4.39, 0.0, 6.91], [-2.19, 1.27, 8.62], [-4.39, 2.54, 10.68], [-4.39, 0.0, 12.72], [-2.2, 1.27, 14.43], [-4.39, 2.54, 17.45], [-2.2, 3.8, 19.17], [-2.2, 1.27, 21.2], [-4.39, 2.54, 23.24], [-2.2, 3.8, 24.96], [-2.2, 1.27, 27.97], [-4.39, 2.54, 29.69], [-4.33, -0.03, 31.73], [-2.2, 1.27, 33.75], [-4.48, 2.49, 35.49], [-6.58, 3.81, 6.91], [-4.39, 5.08, 8.62], [-6.59, -1.26, 10.68], [-6.59, 3.8, 12.72], [-4.39, 5.07, 14.43], [-6.59, -1.27, 17.45], [-4.39, 0.0, 19.17], [-4.39, 5.07, 21.2], [-6.59, -1.27, 23.24], [-4.39, 0.0, 24.96], [-4.39, 5.07, 27.97], [-6.59, -1.27, 29.69], [-6.59, 3.74, 31.71], [-4.65, 5.1, 33.79], [-6.68, -1.16, 35.95], [-10.98, -3.8, 6.91], [-8.78, -2.53, 8.62], [-10.98, -1.26, 10.68], [-10.98, -3.8, 12.72], [-8.79, -2.54, 14.43], [-10.98, -1.27, 17.45], [-8.79, 0.0, 19.17], [-8.79, -2.54, 21.2], [-10.98, -1.27, 23.24], [-8.79, 0.0, 24.96], [-8.79, -2.54, 27.97], [0.0, 2.54, 29.69], [-11.0, -3.81, 31.78], [-8.54, -2.41, 33.76], [-10.87, -1.24, 35.49], [-2.19, 3.81, 6.91], [-10.98, 1.27, 8.62], [-2.19, 6.34, 10.68], [-2.2, 3.8, 12.72], [0.0, 5.07, 14.43], [-2.2, 6.34, 17.45], [0.0, 7.61, 19.17], [0.0, 5.07, 21.2], [-2.2, 6.34, 23.24], [0.0, 7.61, 24.96], [-10.98, 1.27, 27.97], [-2.2, 6.34, 29.69], [-2.17, 3.77, 31.73], [-0.07, 5.12, 33.75], [-2.32, 6.32, 35.53], [-5.03, 5.01, 56.73], [-6.48, -1.07, 57.0], [-1.28, 6.86, 55.25], [-3.11, 4.92, 55.16], [-6.75, -0.79, 55.19], [-3.03, -0.87, 54.85], [-4.85, -0.9, 54.94], [-3.03, 1.01, 54.92], [-4.86, 1.03, 53.21], [-4.88, 4.87, 53.11], [-2.91, 6.63, 53.07], [-3.19, 3.08, 53.18], [-4.89, -0.77, 51.38], [-2.99, 1.05, 51.37], [-3.06, -0.85, 51.22], [-6.72, -0.85, 51.22], [-1.22, 6.67, 51.07], [-3.13, 4.87, 51.06], [-4.9, 4.83, 49.33], [-4.9, 1.06, 49.34], [-6.6, -1.03, 49.33], [-3.2, -0.69, 49.33], [-1.26, 6.83, 47.59], [-3.01, 4.83, 47.6], [-6.74, -0.87, 47.44], [-3.08, -0.87, 47.44], [-4.91, -0.96, 47.29], [-3.15, 1.04, 47.28], [-4.92, 1.01, 45.54], [-4.92, 4.84, 45.56], [-2.96, 6.56, 45.55], [-3.23, 3.09, 45.55], [-4.94, -0.8, 43.81], [-3.03, 1.0, 43.82], [-3.12, -0.9, 43.67], [-6.76, -0.89, 43.64], [-1.28, 6.61, 43.47], [-3.2, 4.81, 43.5], [-4.94, 4.78, 41.77], [-4.98, 1.03, 41.68], [-6.61, -1.05, 41.67], [-3.33, -0.76, 41.82], [-1.33, 6.77, 40.04], [-3.12, 4.84, 40.01], [-3.04, 2.82, 39.76], [-3.16, -0.88, 40.05], [-4.89, -1.0, 39.53], [-3.07, 0.93, 39.78], [-1.2, 0.88, 38.21], [-10.59, 3.0, 38.01], [-1.36, 1.21, 56.73], [-2.82, 2.73, 57.0], [-8.61, -0.75, 55.25], [-10.43, -2.69, 55.16], [-3.09, 3.02, 55.19], [-10.35, -0.87, 54.85], [-1.19, 2.9, 54.94], [-10.35, 1.01, 54.92], [-1.2, 4.83, 53.21], [-1.22, 1.07, 53.11], [-10.23, -0.98, 53.07], [-10.52, 3.08, 53.18], [-1.23, 3.04, 51.38], [-10.31, 1.05, 51.37], [-10.38, -0.85, 51.22], [-3.06, 2.96, 51.22], [-8.54, -0.94, 51.07], [-10.45, -2.74, 51.06], [-1.24, 1.03, 49.33], [-1.24, 4.86, 49.34], [-2.94, 2.78, 49.33], [-10.53, -0.69, 49.33], [-8.58, -0.78, 47.59], [-10.33, -2.78, 47.6], [-3.08, 2.93, 47.44], [-10.4, -0.87, 47.44], [-1.24, 2.84, 47.29], [-10.47, 1.04, 47.28], [-1.26, 4.81, 45.54], [-1.26, 1.03, 45.56], [-10.28, -1.05, 45.55], [-10.55, 3.09, 45.55], [-1.28, 3.0, 43.81], [-10.35, 1.0, 43.82], [-10.42, -0.9, 43.68], [-3.1, 2.91, 43.65], [-8.58, -1.0, 43.48], [-10.51, -2.8, 43.52], [-1.3, 0.98, 41.8], [-1.3, 4.81, 41.7], [-2.96, 2.77, 41.72], [-10.56, -0.76, 41.85], [-8.64, -0.84, 39.95], [-10.44, -2.78, 40.04], [-10.45, 2.92, 39.83], [-10.45, -0.91, 40.08], [-1.2, 2.76, 39.73], [-10.44, 0.94, 39.85], [-8.82, 1.13, 38.23], [-7.11, -0.52, 37.83], [-8.69, 1.21, 56.73], [-10.14, 2.73, 57.0], [-4.94, 3.06, 55.25], [-6.77, 1.12, 55.16], [-10.41, 3.02, 55.19], [-6.69, 2.93, 54.85], [-8.51, 2.9, 54.94], [-6.69, 4.82, 54.92], [-8.52, -2.78, 53.21], [-8.54, 1.07, 53.11], [-6.57, 2.83, 53.07], [-6.85, -0.73, 53.18], [-8.56, 3.04, 51.38], [-6.65, 4.86, 51.37], [-6.72, 2.96, 51.22], [-10.38, 2.96, 51.22], [-4.88, 2.87, 51.07], [-6.79, 1.06, 51.06], [-8.56, 1.03, 49.33], [-8.56, -2.75, 49.34], [-10.26, 2.78, 49.33], [-6.86, 3.11, 49.33], [-4.92, 3.03, 47.59], [-6.67, 1.02, 47.6], [-10.4, 2.93, 47.44], [-6.74, 2.93, 47.44], [-8.57, 2.84, 47.29], [-6.81, 4.84, 47.28], [-8.58, -2.8, 45.54], [-8.58, 1.03, 45.56], [-6.62, 2.75, 45.55], [-6.89, -0.71, 45.55], [-8.6, 3.0, 43.81], [-6.69, 4.81, 43.82], [-6.77, 2.91, 43.67], [-10.43, 2.91, 43.65], [-4.93, 2.8, 43.47], [-6.85, 1.01, 43.48], [-8.61, 0.99, 41.78], [-8.62, -2.78, 41.7], [-10.29, 2.78, 41.75], [-6.9, 3.09, 41.81], [-4.96, 2.95, 39.98], [-6.81, 1.05, 39.98], [-6.76, -0.91, 39.68], [-6.79, 2.93, 40.02], [-8.57, 2.82, 39.77], [-6.71, 4.74, 39.6], [-4.71, 4.61, 38.18], [-3.15, 3.01, 37.96]], "largest_force_eV_per_A": 0.066}, "notes_on_the_results": {"warnings": ["Spin–orbit coupling may close or invert Bi₂Te₃'s gap, so its edges may be out by a few tenths of an eV.", "PrAlO₃'s bare levels, and so the dipole, are those of its partly filled plane, and may be far from a real surface's. So may the line-up, where the crystals hardly bond.", "The comparison with measurements had no search of the whole zone, and took every spin–orbit shift from r²SCAN, so it doesn't test how the edges of Bi₂Te₃ are found here."], "why_null": "Values of work_of_separation_J_per_m2, valence_offset_eV, conduction_offset_eV, interface_dipole_eV and alignment that aren't known to be sound are left out."}, "run_times": ["structure search with the learned potential PET-MAD and D3 (225 atoms): 441 s on 16 vCPUs (AMD EPYC).", "r²SCAN+rVV10 potentials and edges of a bulk crystal in our DFT code, 2 runs (5 to 10 atoms): 7 to 10 s each on 16 vCPUs (AMD EPYC).", "HSE06 band edges of a bulk crystal in our DFT code (5 atoms): 10 s on 16 vCPUs (AMD EPYC).", "HSE06 band edges of a bulk crystal in our DFT code (10 atoms): 59 s on 16 vCPUs (AMD EPYC).", "r²SCAN+rVV10 relaxation of a slab in our DFT code, 3 runs (75 to 225 atoms): 43 to 3,421 s each on 16 vCPUs (AMD EPYC, Intel Xeon).", "r²SCAN+rVV10 single point of a slab in our DFT code, 3 runs (75 to 225 atoms): 74 to 882 s each on 16 vCPUs (AMD EPYC, Intel Xeon).", "HSE06 band edges of Bi₂Te₃, at listed points and over the zone, in our DFT code (5 atoms): 14 s on 16 vCPUs (AMD EPYC).", "HSE06 band edges of Bi₂Te₃ over the zone, without and with spin–orbit coupling, each started from r²SCAN, in our DFT code (5 atoms): 174 s on 16 vCPUs (Intel Xeon).", "HSE06 band edges of PrAlO₃, at listed points and over the zone, in our DFT code (10 atoms): 12 s on 16 vCPUs (Intel Xeon)."]}